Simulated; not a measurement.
{"material": "R-3m RbPrSe₂(10-14) on I4/mmm Ca₄As₂O(001)", "family": "junctions of semiconductors and insulators", "design": {"substrate": "Ca4As2O", "film": "RbPrSe2", "fit": 1}, "method": "One abrupt interface between two stoichiometric slabs in vacuum, at 0 K, with the film strained to the substrate. Indices are on the axes of each space group's standard setting. Each crystal was relaxed beforehand in r²SCAN+rVV10 in VASP. The learned potential PET-MAD ranked its faces and endings, and with D3 chose the arrangement, and but for magnetic metals and some other magnets set the film's thinning and inner displacements and each slab's far face, which DFT holds as they are. r²SCAN+rVV10 in our DFT code (PAW, 480 eV, dipole correction) relaxed up to 6 Å on each side of the interface, and the same atoms of each slab alone, for up to three pairs of endings. The values are those of the pair with the highest work of separation less the cost of its two cuts, which is the potential's less what the bare slabs gain in DFT. Band edges are those of the unstrained bulk crystals in HSE06, plus any spin–orbit shift from r²SCAN in VASP, lined up by the atoms' potentials in each slab's middle, and followed to the interface along any field there.", "check_against_measurements": {"summary": "The valence offsets were compared with published measurements on 103 pairs, whatever face was measured, and the conduction offsets on 40, many of them derived from measured gaps. They were 0.91 and 0.93 eV off (root mean square). Half of the valence offsets were within 0.38 eV, but 19 missed by over 1 eV, and the worst by 3.9 eV. Sorted afterwards, those with a face that is said to be made neutral by a partly filled plane, or with a warning of a field, did no better than predicting no change, and those with a gap of over 6 eV were about 1.2 eV off. The work and the dipole are unchecked. About a fifth of the library was added after this comparison: most of its magnets, ordered alloys and semimetals, every crystal of over 24 atoms, and those with Pr, Nd or a noble gas.", "properties": {"valence offset": {"bar": "missed, with a mean error in a change of 0.92 eV, against a bar of 0.35 and 1.76 for predicting no change", "least_change_taken_as_resolved": "0.95 eV"}, "conduction offset": {"bar": "missed, with a mean error in a change of 0.70 eV, against a bar of 0.35 and 1.42 for predicting no change", "least_change_taken_as_resolved": "0.95 eV"}}}, "known_limit": "Our DFT code often warns that a k-mesh, which is shifted off Γ, lacks the crystal's symmetry. For 107 bulk crystals with that warning, the HSE06 gaps were within 0.1 eV of VASP's. Its effect on the slabs is untested.", "warnings": ["The 4f electrons of Pr are held in the core, as for a trivalent atom, by pslibrary's PAW files with an added f projector that was set by agreement with VASP.", "In real RbPrSe₂, 4f levels can lie inside this gap, which may then be narrower, and neither code has them.", "Nothing tests how far the two crystals would react in time, or whether this interface could be grown. Other faces, endings or oxygen contents can give very different values."], "substrate": {"formula": "Ca4As2O", "space_group": "I4/mmm", "lattice_lengths_A": [4.53, 4.53, 15.358], "face": "(001)", "cells_in_the_ending": 1, "outer_planes_before_relaxing": "Ca, As at 0.5 Å, Ca₂O at 2.6 Å", "on_the_relaxed_bare_face": "each element's outermost atom lies at a depth of 0.0 Å for Ca, 0.4 Å for As and 2.5 Å for O", "hse06_gap_eV": 1.86, "r2scan_rvv10_gap_without_spin_orbit_coupling_eV": 1.55, "spin_orbit_coupling_included": true, "bare_ionisation_energy_eV": 3.91, "bare_electron_affinity_eV": 2.05}, "film": {"formula": "RbPrSe2", "space_group": "R-3m", "lattice_lengths_A": [4.378, 4.378, 23.768], "face": "(10-14)", "cells_in_the_ending": 1, "outer_planes_before_relaxing": "RbPrSe, Se at 0.4 Å", "on_the_relaxed_bare_face": "each element's outermost atom lies at a depth of 0.0 Å for Se, 0.0 Å for Rb and 0.4 Å for Pr", "note": "The lattice lengths are the unstrained crystal's, and the bare levels the strained film's.", "hse06_gap_eV": 2.51, "r2scan_rvv10_gap_without_spin_orbit_coupling_eV": 2.19, "spin_orbit_coupling_included": true, "bare_ionisation_energy_eV": 4.96, "bare_electron_affinity_eV": 2.44}, "fit": "1 cell of RbPrSe₂(10-14) on 2 of Ca₄As₂O(001), with [1-210] along [010], in 41.0 Å² and 66 atoms; the film is strained by +3.5% and −3.6% in the plane and +0.4% along its normal", "values": {"valence_offset_eV": -0.92, "conduction_offset_eV": -0.27, "work_of_separation_J_per_m2": 1.11, "shortest_distance_across_A": 2.83, "interface_dipole_eV": 0.13, "alignment": "staggered (type II), with the lower conduction edge in RbPrSe₂ and the higher valence edge in Ca₄As₂O"}, "standard_errors": {}, "definitions": {"valence_offset_eV": "The film's valence edge less the substrate's.", "conduction_offset_eV": "The film's conduction edge less the substrate's.", "work_of_separation_J_per_m2": "The energy to part the interface into two relaxed slabs, with the film still strained.", "shortest_distance_across_A": "The shortest distance between an atom of the substrate and one of the film.", "interface_dipole_eV": "How far joining raises the film's levels against the substrate's, from where a common vacuum level puts them."}, "search": ["the learned potential PET-MAD, with D3's dispersion, relaxed 32 placings, and has a work of separation of 1.16 J/m² for this one", "Ca₄As₂O ends, before relaxing and in one cell of its face, in Ca, As at 0.5 Å, Ca₂O at 2.6 Å", "RbPrSe₂ ends, before relaxing and in one cell of its face, in RbPrSe, Se at 0.4 Å", "the potential has no spin, and was given La in place of Pr"], "other_endings": [], "bonding": "shortest distance across 2.83 Å (Se–Ca, the film's atom first); contacts within 1.17 times their covalent radii and 0.7 Å of both atoms' shortest: Se–Ca 4.9 per nm² at 2.83–2.93 Å, Pr–As 2.4 per nm² at 3.10 Å, Rb–As 2.4 per nm² at 3.44 Å", "structure": {"cell_A": [[4.53, 0.0, 0.0], [0.0, 9.061, 0.0], [0.0, 0.0, 53.76]], "symbols": "Ca As Ca Ca O As Ca Ca As Ca Ca O As Ca Ca As Ca Ca O As Ca Ca As Ca Ca O As Ca Ca As Ca Ca O As Ca Ca As Ca Ca O As Ca Se Rb Pr Se Se Rb Pr Se Se Rb Pr Se Se Rb Pr Se Se Rb Pr Se Se Rb Pr Se", "substrate_atoms": 42, "positions_from_the_learned_potential_A": [[0.0, 0.0, 7.1], [2.26, 2.26, 7.51], [2.26, 0.0, 9.62], [4.53, 2.27, 9.62], [4.53, 9.06, 9.57], [2.27, 2.27, 11.72], [0.0, 0.0, 12.25], [2.27, 2.27, 14.67], [0.0, 0.0, 15.19], [0.0, 2.27, 17.3], [2.27, 0.0, 17.3], [2.27, 2.27, 17.3], [4.53, 4.53, 19.4], [2.27, 2.27, 19.93], [0.0, 0.0, 22.34], [2.27, 2.27, 22.87], [2.27, 9.06, 24.96], [4.53, 2.27, 25.0], [0.0, 0.0, 24.97], [2.27, 2.28, 27.14], [0.0, 4.61, 27.57], [0.0, 4.53, 7.1], [2.26, 6.79, 7.51], [2.26, 4.53, 9.62], [4.53, 6.8, 9.62], [4.53, 4.53, 9.57], [2.27, 6.8, 11.72], [0.0, 4.53, 12.25], [2.27, 6.8, 14.67], [0.0, 4.53, 15.19], [0.0, 6.8, 17.3], [2.27, 4.53, 17.3], [2.27, 6.8, 17.3], [4.53, 9.06, 19.4], [2.27, 6.8, 19.93], [0.0, 4.53, 22.34], [2.27, 6.8, 22.87], [2.27, 4.53, 24.97], [0.0, 6.79, 24.94], [0.0, 4.52, 24.96], [2.27, 6.79, 27.03], [0.01, 8.97, 27.51], [2.26, 5.13, 46.66], [0.0, 7.73, 46.61], [4.53, 3.29, 46.27], [2.27, 1.24, 46.25], [4.53, 3.15, 43.37], [2.27, 5.7, 43.25], [2.27, 1.12, 43.26], [0.0, 8.21, 43.05], [2.27, 1.15, 40.22], [0.0, 3.67, 40.01], [0.0, 8.2, 40.01], [2.27, 6.2, 39.79], [4.53, 8.24, 37.01], [2.27, 1.71, 36.8], [2.27, 6.23, 36.8], [0.01, 4.23, 36.58], [2.27, 6.25, 33.8], [0.01, 8.81, 33.64], [0.0, 4.26, 33.56], [2.27, 2.29, 33.32], [4.53, 4.25, 30.47], [2.27, 6.8, 30.46], [2.27, 2.2, 30.26], [0.0, 0.26, 30.32]], "relaxed_positions_A": [[0.0, 0.0, 7.1], [2.26, 2.26, 7.51], [2.26, 0.0, 9.62], [4.53, 2.27, 9.62], [4.53, 9.06, 9.57], [2.27, 2.27, 11.72], [0.0, 0.0, 12.25], [2.27, 2.27, 14.67], [0.0, 0.0, 15.19], [0.0, 2.27, 17.3], [2.27, 0.0, 17.3], [2.27, 2.27, 17.3], [4.53, 4.53, 19.4], [2.27, 2.27, 19.93], [0.0, 0.0, 22.34], [2.27, 2.27, 22.87], [2.27, 9.05, 24.97], [4.53, 2.27, 25.0], [0.0, 0.01, 24.99], [2.27, 2.29, 27.16], [0.0, 4.61, 27.58], [0.0, 4.53, 7.1], [2.26, 6.79, 7.51], [2.26, 4.53, 9.62], [4.53, 6.8, 9.62], [4.53, 4.53, 9.57], [2.27, 6.8, 11.72], [0.0, 4.53, 12.25], [2.27, 6.8, 14.67], [0.0, 4.53, 15.19], [0.0, 6.8, 17.3], [2.27, 4.53, 17.3], [2.27, 6.8, 17.3], [4.53, 9.06, 19.4], [2.27, 6.8, 19.93], [0.0, 4.53, 22.34], [2.27, 6.8, 22.87], [2.27, 4.54, 24.98], [0.0, 6.79, 24.95], [0.0, 4.53, 24.98], [2.27, 6.79, 27.03], [0.0, 8.98, 27.53], [2.26, 5.07, 46.61], [0.0, 7.66, 46.57], [4.52, 3.23, 46.23], [2.26, 1.18, 46.2], [4.52, 3.09, 43.33], [2.26, 5.64, 43.2], [2.26, 1.05, 43.21], [-0.0, 8.15, 43.0], [2.26, 1.08, 40.18], [0.0, 3.61, 39.96], [0.0, 8.14, 39.96], [2.27, 6.13, 39.75], [4.53, 8.18, 36.97], [2.27, 1.64, 36.75], [2.27, 6.17, 36.75], [0.0, 4.17, 36.54], [2.27, 6.23, 33.79], [0.0, 8.8, 33.62], [0.0, 4.23, 33.54], [2.27, 2.29, 33.3], [4.53, 4.27, 30.49], [2.27, 6.82, 30.47], [2.27, 2.22, 30.25], [0.0, 0.29, 30.33]], "largest_force_eV_per_A": 0.028}, "notes_on_the_results": {"warnings": ["In the slab of RbPrSe₂, the elements' potentials have shifted from the bulk's by amounts that differ by 0.30 eV, and their mean places its edges."]}, "run_times": ["structure search with the learned potential PET-MAD and D3 (66 atoms): 72 s on 16 vCPUs (Intel Xeon).", "r²SCAN+rVV10 potentials and edges of a bulk crystal in our DFT code, 2 runs (4 to 7 atoms): 5 to 6 s each on 16 vCPUs (AMD EPYC).", "HSE06 band edges of a bulk crystal in our DFT code (7 atoms): 9 s on 16 vCPUs (AMD EPYC).", "HSE06 band edges of a bulk crystal in our DFT code (4 atoms): 21 s on 16 vCPUs (AMD EPYC).", "r²SCAN+rVV10 relaxation of a slab in our DFT code, 3 runs (24 to 66 atoms): 26 to 106 s each on 16 vCPUs (AMD EPYC).", "r²SCAN+rVV10 single point of a slab in our DFT code, 3 runs (24 to 66 atoms): 31 to 145 s each on 16 vCPUs (AMD EPYC)."]}